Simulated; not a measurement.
{"series": "Pairs of Ti on a site of Hf with a defect on a site of O in zircon-type HfSiO4, at the charge -1", "what_changes": "the partner", "about": "These values are gathered from the members' own records, and the series may have further members that aren't given here. A pair of members is compared in the methods that have both. The methods disagree on it if two put it in opposite orders, each by more than any stated margin, and it's otherwise too close to tell if one is within that margin. Signs are counted likewise. A percentage is null where the mean size is within the margin. Agreement between methods doesn't show that they're right.", "quantities": [{"quantity": "the relaxation volume with the Fermi level tied to the valence band's edge, in Å³", "methods_and_checks": ["Plane-wave PAW DFT, from supercells' stresses, with each method on its own lattice. Against measurements, and as a share of their mean size, HSE06 missed the volumes of 12 dopants in Si, Ge, GaAs and diamond by 20% on average, the pressure shifts of 16 levels in Si, Ge, GaAs and InP by 19%, and the traceless dipoles of 6 defects in Si and diamond by 26%, with every clear sign right. Most of those levels' shifts are largely the band's own. No other host was checked, and so no oxide or nitride."], "members": [{"member": "F on a site of O", "HSE06": 6.1, "DD-r²SCAN": 5.8, "r²SCAN": 5.4}, {"member": "N on a site of O", "HSE06": -2.4, "DD-r²SCAN": -2.6, "r²SCAN": -2.2}], "agreement": {"margin": 0.7, "all methods": {"on_each_member's_sign": {"agree": 2, "disagree": 0}, "on_each_pair's_order": {"agree": 1, "disagree": 0}}, "DD-r²SCAN against HSE06": {"on_each_member's_sign": {"agree": 2, "disagree": 0}, "on_each_pair's_order": {"agree": 1, "disagree": 0}, "mean_difference": -0.25, "mean_absolute_difference_as_percent_of_the_mean_size": 5.9, "mean_absolute_difference_in_changes_between_members_as_percent_of_their_mean_size": 1.2}, "r²SCAN against HSE06": {"on_each_member's_sign": {"agree": 2, "disagree": 0}, "on_each_pair's_order": {"agree": 1, "disagree": 0}, "mean_difference": -0.25, "mean_absolute_difference_as_percent_of_the_mean_size": 10.6, "mean_absolute_difference_in_changes_between_members_as_percent_of_their_mean_size": 10.6}}}]}